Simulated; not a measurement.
{"formula": "KRaGdWO6", "space_group": "F-43m", "property": "magnetocrystalline anisotropy and orbital moments", "method": {"name": "r²SCAN with spin–orbit coupling, by second variation with a local stand-in for r²SCAN's exchange–correlation kernel in the spins' response", "program": "dft", "known_error": "We haven't tested its orbital moments against measurements."}, "notes": ["These values belong to the calculated collinear order, which may well not be the real one, and another order would have others.", "The crystal and its order are cubic, so to second order in the coupling no direction is favoured. The fourth-order constant that is left isn't calculated.", "Orbital moments are means over a site's atoms, within atomic spheres, in second variation, and positive where parallel to the atom's spin.", "The finest k-mesh has 64 points, with 91 empty bands and a smearing of 0.05 eV.", "The remaining notes are on the crystal's structure and ground state.", "Nearly all the compounds of Ra from which the hull is built are copies of like elements' compounds, so a missing competing phase is likelier than usual.", "The gap in r²SCAN is typically 20 to 30% too narrow, by our tests.", "r²SCAN can choose the wrong magnetic order, or give one to a crystal that really has none."], "caution": "The crystal's structure or ground state is in some doubt; see the notes after the results.", "structure": {"cell": {"a": 8.445}, "sites": [["K", "4a", 0, 0, 0], ["Ra", "4b", 0.5, 0.5, 0.5], ["Gd", "4c", 0.25, 0.25, 0.25], ["W", "4d", 0.75, 0.75, 0.75], ["O", "24g", 0.5215, 0.25, 0.25]], "relaxed_in": "r²SCAN", "starting_structure": "a guess, made by putting other elements into another crystal's structure, with its cell estimated from like compounds, by learned potentials and a fit to DFT's volumes"}, "values": {"anisotropy_constant_MJ_per_m3": null, "spin_magnetisation_T": 0.54, "orbital_moments_μB": {"spins along a": {"Gd": 0.011}}}, "ground_state": {"method": "r²SCAN", "program": "dft", "energy_above_hull_meV_per_atom": 0, "magnetic_order": "ferromagnetic", "kind_of_order_is_decided_in_this_method": false}, "notes_on_the_results": {"notes": ["Spin–orbit coupling is added to the collinear state by second variation. In r²SCAN the spin moments within atomic spheres are Gd 6.85 μB. Without spin–orbit coupling, and on a rough k-mesh, the gap is about 2.9 eV.", "The remaining notes are on the crystal's structure and ground state.", "The magnetic order is undecided, since the lowest states are too close to rank with confidence.", "The gap depends on the order: in r²SCAN and on the same k-points, another state, with opposed spins and no net moment, has a gap that is 0.08 eV wider."]}, "run_times": {"this_property": ["r²SCAN single point with force-theorem magnetic anisotropy (10 atoms, 4×4×4 k-mesh, spin-polarised): 75 s on 4 vCPUs (Intel Xeon)."]}}